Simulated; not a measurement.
{"material": "F-43m InP(110) on Imma Zn₂SnO₄(010) [spinel (110)]", "family": "junctions of semiconductors and insulators", "design": {"substrate": "Zn2SnO4", "film": "InP", "fit": 1}, "method": "One abrupt interface between two stoichiometric slabs in vacuum, at 0 K, with the film strained to the substrate. Indices are on the axes of each space group's standard setting. Each crystal was relaxed beforehand in r²SCAN+rVV10 in VASP. The learned potential PET-MAD ranked its faces and endings, and with D3 chose the arrangement, and but for magnetic metals and some other magnets set the film's thinning and inner displacements and each slab's far face, which DFT holds as they are. r²SCAN+rVV10 in our DFT code (PAW, 480 eV, dipole correction) relaxed up to 6 Å on each side of the interface, and the same atoms of each slab alone, for up to three pairs of endings. The values are those of the pair with the highest work of separation less the cost of its two cuts, which is the potential's less what the bare slabs gain in DFT. Band edges are those of the unstrained bulk crystals in HSE06, plus any spin–orbit shift from r²SCAN in VASP, lined up by the atoms' potentials in each slab's middle, and followed to the interface along any field there.", "check_against_measurements": {"summary": "The valence offsets were compared with published measurements on 103 pairs, whatever face was measured, and the conduction offsets on 40, many of them derived from measured gaps. They were 0.91 and 0.93 eV off (root mean square). Half of the valence offsets were within 0.38 eV, but 19 missed by over 1 eV, and the worst by 3.9 eV. Sorted afterwards, those with a face that is said to be made neutral by a partly filled plane, or with a warning of a field, did no better than predicting no change, and those with a gap of over 6 eV were about 1.2 eV off. The work and the dipole are unchecked. About a fifth of the library was added after this comparison: most of its magnets, ordered alloys and semimetals, every crystal of over 24 atoms, and those with Pr, Nd or a noble gas.", "properties": {"valence offset": {"bar": "missed, with a mean error in a change of 0.92 eV, against a bar of 0.35 and 1.76 for predicting no change", "least_change_taken_as_resolved": "0.95 eV"}, "conduction offset": {"bar": "missed, with a mean error in a change of 0.70 eV, against a bar of 0.35 and 1.42 for predicting no change", "least_change_taken_as_resolved": "0.95 eV"}}}, "known_limit": "Our DFT code often warns that a k-mesh, which is shifted off Γ, lacks the crystal's symmetry. For 107 bulk crystals with that warning, the HSE06 gaps were within 0.1 eV of VASP's. Its effect on the slabs is untested.", "warnings": ["Zn₂SnO₄ is a small ordered cell, which stands for a crystal whose mixed atoms are usually disordered. Its gap and band edges may differ from a random one's by a few tenths of an eV.", "Nothing tests how far the two crystals would react in time, or whether this interface could be grown. Other faces, endings or oxygen contents can give very different values."], "substrate": {"formula": "Zn2SnO4", "space_group": "Imma", "lattice_lengths_A": [5.984, 6.236, 8.66], "face": "(010)", "cells_in_the_ending": 1, "outer_planes_before_relaxing": "Sn₂O₄, Zn₄O₄ at 1.7 Å", "on_the_relaxed_bare_face": "each element's outermost atom lies at a depth of 0.0 Å for O, 0.2 Å for Sn and 1.5 Å for Zn", "hse06_gap_eV": 2.82, "r2scan_rvv10_gap_without_spin_orbit_coupling_eV": 1.53, "spin_orbit_coupling_included": true, "bare_ionisation_energy_eV": 7.07, "bare_electron_affinity_eV": 4.26}, "film": {"formula": "InP", "space_group": "F-43m", "lattice_lengths_A": [5.886, 5.886, 5.886], "face": "(110)", "cells_in_the_ending": 1, "outer_planes_before_relaxing": "InP, InP at 2.1 Å", "on_the_relaxed_bare_face": "each element's outermost atom lies at a depth of 0.0 Å for P and 0.6 Å for In", "note": "The lattice lengths are the unstrained crystal's, and the bare levels the strained film's.", "hse06_gap_eV": 1.38, "r2scan_rvv10_gap_without_spin_orbit_coupling_eV": 1.06, "spin_orbit_coupling_included": true, "bare_ionisation_energy_eV": 5.68, "bare_electron_affinity_eV": 4.29}, "fit": "2 cells of InP(110) on 1 of Zn₂SnO₄(010), with [001] along [100], in 51.8 Å² and 156 atoms; the film is strained by +4.0% and +1.7% in the plane and −1.6% along its normal", "values": {"valence_offset_eV": 1.58, "conduction_offset_eV": 0.14, "work_of_separation_J_per_m2": 1.73, "shortest_distance_across_A": 2.13, "interface_dipole_eV": 0.18, "alignment": "between types I and II, as the two conduction edges are nearly level"}, "standard_errors": {}, "definitions": {"valence_offset_eV": "The film's valence edge less the substrate's.", "conduction_offset_eV": "The film's conduction edge less the substrate's.", "work_of_separation_J_per_m2": "The energy to part the interface into two relaxed slabs, with the film still strained.", "shortest_distance_across_A": "The shortest distance between an atom of the substrate and one of the film.", "interface_dipole_eV": "How far joining raises the film's levels against the substrate's, from where a common vacuum level puts them."}, "search": ["the learned potential PET-MAD, with D3's dispersion, relaxed 32 placings of 2 pairs of endings, and has a work of separation of 1.70 J/m² for this one", "Zn₂SnO₄ ends, before relaxing and in one cell of its face, in Sn₂O₄, Zn₄O₄ at 1.7 Å", "InP ends, before relaxing and in one cell of its face, in InP, InP at 2.1 Å", "Zn₂SnO₄'s indices are on its ordered cell's axes, and its (010) is the (110) face of its parent spinel"], "other_endings": ["in the same DFT with Zn₂SnO₄ ending in Zn₄O₄, Sn₂O₄ at 1.6 Å, which ranks 0.56 J/m² behind: valence offset +1.40 eV, conduction offset −0.04 eV, dipole −0.07 eV and work of separation 1.17 J/m², with a bare ionisation energy of 7.15 eV for Zn₂SnO₄ and In–O nearest across (its joined cell's furthest atom, of Zn, moved 0.72 Å)"], "bonding": "shortest distance across 2.13 Å (In–O, the film's atom first); contacts within 1.17 times their covalent radii and 0.7 Å of both atoms' shortest: In–O 7.7 per nm² at 2.13–2.30 Å, P–Sn 3.9 per nm² at 2.44–2.53 Å", "structure": {"cell_A": [[5.984, 0.0, 0.0], [0.0, 8.66, 0.0], [0.0, 0.0, 60.48]], "symbols": "Zn Zn Zn Zn O O O O O O Sn Sn O O Zn Zn Zn Zn O O O O O O Sn Sn O O Zn Zn Zn Zn O O O O O O Sn Sn O O Zn Zn Zn Zn O O O O O O Sn Sn O O Zn Zn Zn Zn O O O O O O Sn Sn O O Zn Zn Zn Zn O O O O O O Sn Sn O O Zn Zn Zn Zn O O O O O O Sn Sn O O Zn Zn Zn Zn O O O O O O Sn Sn O O In P In P In P In P In P In P In P In P In P In P In P In P In P In P In P In P In P In P In P In P In P In P", "substrate_atoms": 112, "positions_from_the_learned_potential_A": [[1.5, 6.5, 7.56], [4.49, 6.49, 7.56], [0.0, 3.57, 7.76], [2.99, 0.75, 7.75], [1.45, 8.42, 7.32], [1.54, 4.57, 7.33], [4.53, 8.42, 7.32], [4.45, 4.57, 7.32], [2.99, 6.36, 8.87], [0.0, 6.63, 8.87], [2.99, 4.29, 8.72], [0.0, 0.03, 8.72], [2.99, 2.26, 8.9], [5.98, 2.07, 8.9], [4.49, 2.16, 10.42], [1.5, 2.16, 10.42], [2.99, 7.51, 10.45], [0.0, 5.48, 10.45], [4.38, 4.27, 10.36], [4.59, 0.06, 10.36], [1.6, 4.27, 10.36], [1.39, 0.06, 10.36], [5.98, 2.04, 11.84], [2.99, 2.29, 11.84], [0.0, 0.0, 11.92], [2.99, 4.33, 11.92], [0.0, 6.62, 12.03], [2.99, 6.37, 12.03], [1.5, 6.49, 13.48], [4.49, 6.49, 13.48], [0.0, 3.11, 13.48], [2.99, 1.22, 13.48], [1.4, 8.65, 13.48], [1.59, 4.34, 13.48], [4.59, 8.65, 13.48], [4.39, 4.34, 13.48], [2.99, 6.37, 14.93], [5.98, 6.62, 14.93], [2.99, 4.33, 15.04], [5.98, 0.0, 15.04], [2.99, 2.29, 15.14], [5.98, 2.04, 15.14], [4.49, 2.16, 16.6], [1.5, 2.16, 16.6], [2.99, 7.44, 16.6], [0.0, 5.55, 16.6], [4.39, 4.32, 16.6], [4.59, 0.01, 16.6], [1.59, 4.32, 16.6], [1.4, 0.01, 16.6], [0.0, 2.04, 18.05], [2.99, 2.29, 18.05], [0.0, 0.0, 18.16], [2.99, 4.33, 18.16], [5.98, 6.62, 18.26], [2.99, 6.37, 18.26], [1.5, 6.49, 19.72], [4.49, 6.49, 19.72], [5.98, 3.11, 19.72], [2.99, 1.22, 19.72], [1.4, 8.65, 19.72], [1.59, 4.34, 19.72], [4.59, 8.65, 19.72], [4.39, 4.34, 19.72], [2.99, 6.37, 21.17], [5.98, 6.62, 21.17], [2.99, 4.33, 21.28], [0.0, 0.0, 21.28], [2.99, 2.29, 21.38], [0.0, 2.04, 21.38], [4.49, 2.16, 22.83], [1.5, 2.16, 22.83], [2.99, 7.44, 22.83], [0.0, 5.55, 22.83], [4.39, 4.32, 22.83], [4.59, 0.01, 22.83], [1.59, 4.32, 22.83], [1.4, 0.01, 22.83], [0.0, 2.04, 24.29], [2.99, 2.29, 24.29], [0.0, 0.0, 24.39], [2.99, 4.33, 24.39], [0.0, 6.62, 24.5], [2.99, 6.37, 24.5], [1.47, 6.48, 25.94], [4.49, 6.49, 25.92], [5.98, 3.09, 25.97], [2.98, 1.2, 25.92], [1.37, 0.0, 25.99], [1.58, 4.32, 25.94], [4.58, 8.66, 25.92], [4.4, 4.33, 25.95], [2.97, 6.34, 27.32], [5.97, 6.62, 27.42], [2.99, 4.32, 27.49], [5.92, 8.66, 27.54], [3.0, 2.3, 27.57], [5.97, 2.07, 27.7], [4.45, 2.01, 29.14], [1.54, 2.14, 28.94], [3.08, 7.47, 28.87], [5.82, 5.65, 29.1], [4.27, 4.4, 29.15], [4.51, 0.04, 28.93], [1.41, 4.34, 29.0], [1.44, 0.04, 29.04], [5.69, 1.51, 30.96], [2.92, 2.4, 30.41], [0.8, 8.46, 30.94], [2.7, 4.48, 30.54], [5.75, 6.75, 30.86], [2.79, 6.51, 30.54], [3.71, 2.23, 52.53], [2.52, 4.39, 53.16], [1.11, 4.39, 51.0], [5.67, 2.23, 50.93], [4.11, 2.23, 48.85], [2.65, 4.39, 48.91], [1.13, 4.39, 46.84], [5.67, 2.22, 46.84], [4.12, 2.22, 44.79], [2.68, 4.39, 44.79], [1.13, 4.39, 42.74], [5.67, 2.22, 42.74], [4.12, 2.22, 40.69], [2.68, 4.39, 40.69], [1.13, 4.39, 38.64], [5.67, 2.22, 38.64], [4.14, 2.26, 36.56], [2.66, 4.39, 36.6], [1.08, 4.39, 34.54], [5.67, 2.19, 34.5], [4.14, 2.01, 32.32], [3.12, 4.36, 32.93], [3.71, 6.56, 52.53], [2.52, 0.06, 53.16], [1.11, 0.06, 51.0], [5.67, 6.56, 50.93], [4.11, 6.56, 48.85], [2.65, 0.06, 48.91], [1.13, 0.06, 46.84], [5.67, 6.55, 46.84], [4.12, 6.55, 44.79], [2.68, 0.06, 44.79], [1.13, 0.06, 42.74], [5.67, 6.55, 42.74], [4.12, 6.55, 40.69], [2.68, 0.06, 40.69], [1.13, 0.06, 38.64], [5.67, 6.55, 38.64], [4.15, 6.52, 36.55], [2.76, 0.06, 36.68], [1.1, 0.07, 34.78], [5.68, 6.6, 34.49], [4.15, 6.69, 32.31], [2.58, 0.02, 32.72]], "relaxed_positions_A": [[1.5, 6.5, 7.56], [4.49, 6.49, 7.56], [0.0, 3.57, 7.76], [2.99, 0.75, 7.75], [1.45, 8.42, 7.32], [1.54, 4.57, 7.33], [4.53, 8.42, 7.32], [4.45, 4.57, 7.32], [2.99, 6.36, 8.87], [0.0, 6.63, 8.87], [2.99, 4.29, 8.72], [0.0, 0.03, 8.72], [2.99, 2.26, 8.9], [5.98, 2.07, 8.9], [4.49, 2.16, 10.42], [1.5, 2.16, 10.42], [2.99, 7.51, 10.45], [0.0, 5.48, 10.45], [4.38, 4.27, 10.36], [4.59, 0.06, 10.36], [1.6, 4.27, 10.36], [1.39, 0.06, 10.36], [5.98, 2.04, 11.84], [2.99, 2.29, 11.84], [0.0, 0.0, 11.92], [2.99, 4.33, 11.92], [0.0, 6.62, 12.03], [2.99, 6.37, 12.03], [1.5, 6.49, 13.48], [4.49, 6.49, 13.48], [0.0, 3.11, 13.48], [2.99, 1.22, 13.48], [1.4, 8.65, 13.48], [1.59, 4.34, 13.48], [4.59, 8.65, 13.48], [4.39, 4.34, 13.48], [2.99, 6.37, 14.93], [5.98, 6.62, 14.93], [2.99, 4.33, 15.04], [5.98, 0.0, 15.04], [2.99, 2.29, 15.14], [5.98, 2.04, 15.14], [4.49, 2.16, 16.6], [1.5, 2.16, 16.6], [2.99, 7.44, 16.6], [0.0, 5.55, 16.6], [4.39, 4.32, 16.6], [4.59, 0.01, 16.6], [1.59, 4.32, 16.6], [1.4, 0.01, 16.6], [0.0, 2.04, 18.05], [2.99, 2.29, 18.05], [0.0, 0.0, 18.16], [2.99, 4.33, 18.16], [5.98, 6.62, 18.26], [2.99, 6.37, 18.26], [1.5, 6.49, 19.72], [4.49, 6.49, 19.72], [5.98, 3.11, 19.72], [2.99, 1.22, 19.72], [1.4, 8.65, 19.72], [1.59, 4.34, 19.72], [4.59, 8.65, 19.72], [4.39, 4.34, 19.72], [2.99, 6.37, 21.17], [5.98, 6.62, 21.17], [2.99, 4.33, 21.28], [0.0, 0.0, 21.28], [2.99, 2.29, 21.38], [0.0, 2.04, 21.38], [4.49, 2.16, 22.83], [1.5, 2.16, 22.83], [2.99, 7.44, 22.83], [0.0, 5.55, 22.83], [4.39, 4.32, 22.83], [4.59, 0.01, 22.83], [1.59, 4.32, 22.83], [1.4, 0.01, 22.83], [0.0, 2.04, 24.29], [2.99, 2.29, 24.29], [0.0, 0.0, 24.39], [2.99, 4.33, 24.39], [0.0, 6.62, 24.5], [2.99, 6.37, 24.5], [1.47, 6.48, 25.94], [4.49, 6.49, 25.92], [5.98, 3.09, 25.97], [2.98, 1.2, 25.92], [1.36, 0.0, 25.99], [1.58, 4.32, 25.94], [4.58, 8.65, 25.92], [4.4, 4.33, 25.95], [2.97, 6.33, 27.31], [5.97, 6.63, 27.42], [2.99, 4.31, 27.49], [5.92, 8.66, 27.54], [3.0, 2.3, 27.56], [5.97, 2.06, 27.7], [4.44, 2.0, 29.14], [1.53, 2.13, 28.95], [3.08, 7.47, 28.86], [5.82, 5.64, 29.1], [4.27, 4.4, 29.14], [4.51, 0.03, 28.92], [1.41, 4.34, 29.0], [1.44, 0.04, 29.04], [5.7, 1.5, 30.96], [2.92, 2.4, 30.4], [0.8, 8.44, 30.93], [2.71, 4.48, 30.54], [5.74, 6.73, 30.86], [2.78, 6.51, 30.52], [3.73, 2.24, 52.54], [2.54, 4.4, 53.17], [1.13, 4.4, 51.01], [5.69, 2.24, 50.94], [4.12, 2.24, 48.86], [2.67, 4.4, 48.92], [1.15, 4.4, 46.85], [5.68, 2.23, 46.85], [4.14, 2.23, 44.8], [2.69, 4.4, 44.8], [1.15, 4.4, 42.75], [5.68, 2.23, 42.75], [4.14, 2.23, 40.7], [2.69, 4.4, 40.7], [1.15, 4.4, 38.66], [5.68, 2.23, 38.65], [4.16, 2.27, 36.57], [2.66, 4.4, 36.59], [1.07, 4.39, 34.55], [5.67, 2.18, 34.5], [4.14, 2.01, 32.32], [3.12, 4.36, 32.94], [3.73, 6.57, 52.54], [2.54, 0.07, 53.17], [1.13, 0.07, 51.01], [5.69, 6.56, 50.94], [4.12, 6.57, 48.86], [2.67, 0.07, 48.92], [1.15, 0.07, 46.85], [5.68, 6.56, 46.85], [4.14, 6.56, 44.8], [2.69, 0.07, 44.8], [1.15, 0.07, 42.75], [5.68, 6.56, 42.75], [4.14, 6.56, 40.7], [2.69, 0.07, 40.7], [1.15, 0.07, 38.66], [5.68, 6.56, 38.65], [4.16, 6.52, 36.56], [2.78, 0.07, 36.69], [1.12, 0.07, 34.8], [5.69, 6.61, 34.48], [4.13, 6.69, 32.32], [2.57, 0.03, 32.71]], "largest_force_eV_per_A": 0.066}, "run_times": ["structure search with the learned potential PET-MAD and D3 (156 atoms): 379 s on 16 vCPUs (Intel Xeon).", "r²SCAN+rVV10 potentials and edges of a bulk crystal in our DFT code, 2 runs (2 to 14 atoms): 10 to 13 s each on 16 vCPUs (AMD EPYC, Intel Xeon).", "HSE06 band edges of a bulk crystal in our DFT code, 2 runs (2 to 14 atoms): 15 to 19 s each on 16 vCPUs (AMD EPYC, Intel Xeon).", "r²SCAN+rVV10 relaxation of a slab in our DFT code, 5 runs (44 to 156 atoms): 41 to 502 s each on 16 vCPUs (AMD EPYC).", "r²SCAN+rVV10 single point of a slab in our DFT code, 5 runs (44 to 156 atoms): 31 to 314 s each on 16 vCPUs (AMD EPYC, Intel Xeon)."]}